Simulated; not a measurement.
{"film": "NbSi2", "about": "The clean faces of a conductor for atomic layer deposition.", "method": "Plane-wave PAW DFT, with no Hubbard U or spin–orbit coupling. rev-vdW-DF2 made the structures, and the other functionals are single points on those. Each energy had a search for lower electronic states, and is extrapolated to no smearing. optB88-vdW is close kin to rev-vdW-DF2, so their agreement shows little, and RPBE has no dispersion, which leaves layered and molecular crystals strained or unbound. Each slab is at least 12 Å thick, with the same ending on both sides and its middle held, and was shaken and relaxed in the face's smallest cell, so no larger reconstruction was searched. optB88-vdW and RPBE have spin on a slab only where rev-vdW-DF2 found a moment. Only up to nine faces with the smallest cells were tried, and none whose two sides can't be alike. Surface energies are at the middle of the range of chemical potentials, whose limits are where the film lies beside its neighbours among the solids that were calculated, by each functional's static energies. The indices are those of a cell with sides of 4.810, 4.810 and 6.607 Å.", "lab_check": "These surface energies and work functions haven't been checked against measurements.", "crystal_in_rev-vdW-DF2": {"space_group": "P6_422 (181)", "cell_of_the_indices": {"a_Å": 4.81, "b_Å": 4.81, "c_Å": 6.607, "alpha": 90.0, "beta": 90.0, "gamma": 120.0}}, "Si-poor_and_rich_neighbours": {"rev-vdW-DF2": ["Nb5Si3", "Si"], "r²SCAN+rVV10": ["Nb5Si3", "Si"], "optB88-vdW": ["Nb5Si3", "Si"], "RPBE": ["Nb5Si3", "Si"]}, "faces": [{"face": "(10-12), ending 5", "outer_planes_as_cut_with_their_depths_in_Å": "Si2 0.0; Si 0.5; NbSi 0.9; Nb 1.3", "cell_in_Å²": 51.1, "surface_energy_in_J/m²": {"rev-vdW-DF2": 2.1, "r²SCAN+rVV10": 2.23, "optB88-vdW": 1.94, "RPBE": 1.75}, "rev-vdW-DF2_at_the_Si-poor_and_rich_limits": [2.16, 2.04], "work_function_in_eV": {"rev-vdW-DF2": 4.96, "r²SCAN+rVV10": 4.93, "optB88-vdW": 4.98, "RPBE": 4.71}, "largest_move_in_rev-vdW-DF2_in_Å": 0.41}, {"face": "(10-10), ending 6", "outer_planes_as_cut_with_their_depths_in_Å": "Si2 0.0; Si 0.7; Nb2 1.4; Si 2.2", "cell_in_Å²": 31.8, "surface_energy_in_J/m²": {"rev-vdW-DF2": 2.14, "r²SCAN+rVV10": 2.28, "optB88-vdW": 2.0, "RPBE": 1.81}, "rev-vdW-DF2_at_the_Si-poor_and_rich_limits": [2.23, 2.05], "work_function_in_eV": {"rev-vdW-DF2": 4.57, "r²SCAN+rVV10": 4.5, "optB88-vdW": 4.58, "RPBE": 4.32}, "largest_move_in_rev-vdW-DF2_in_Å": 0.38}, {"face": "(11-21), ending 3", "outer_planes_as_cut_with_their_depths_in_Å": "NbSi 0.0; Si 0.1; NbSi2 0.4; NbSi 0.8", "cell_in_Å²": 58.6, "surface_energy_in_J/m²": {"rev-vdW-DF2": 2.15, "r²SCAN+rVV10": 2.28, "optB88-vdW": 1.99, "RPBE": 1.78}, "work_function_in_eV": {"rev-vdW-DF2": 4.54, "r²SCAN+rVV10": 4.4, "optB88-vdW": 4.54, "RPBE": 4.2}, "largest_move_in_rev-vdW-DF2_in_Å": 0.26}, {"face": "(10-11), ending 6", "outer_planes_as_cut_with_their_depths_in_Å": "Si 0.0; Si 0.1; Si 0.7; NbSi 1.2", "cell_in_Å²": 37.6, "surface_energy_in_J/m²": {"rev-vdW-DF2": 2.19, "r²SCAN+rVV10": 2.33, "optB88-vdW": 2.01, "RPBE": 1.85}, "rev-vdW-DF2_at_the_Si-poor_and_rich_limits": [2.26, 2.11], "work_function_in_eV": {"rev-vdW-DF2": 5.09, "r²SCAN+rVV10": 5.08, "optB88-vdW": 5.11, "RPBE": 4.86}, "largest_move_in_rev-vdW-DF2_in_Å": 0.97}, {"face": "(10-12), ending 4", "outer_planes_as_cut_with_their_depths_in_Å": "Si 0.0; Si2 0.5; Si 0.9; NbSi 1.3", "cell_in_Å²": 51.1, "surface_energy_in_J/m²": {"rev-vdW-DF2": 2.21, "r²SCAN+rVV10": 2.37, "optB88-vdW": 2.05, "RPBE": 1.86}, "rev-vdW-DF2_at_the_Si-poor_and_rich_limits": [2.32, 2.09], "work_function_in_eV": {"rev-vdW-DF2": 5.05, "r²SCAN+rVV10": 5.03, "optB88-vdW": 5.07, "RPBE": 4.8}, "largest_move_in_rev-vdW-DF2_in_Å": 0.53}, {"face": "(11-20), ending 2", "outer_planes_as_cut_with_their_depths_in_Å": "Si2 0.0; Nb2Si2 0.1; NbSi2 1.3; Si2 2.4", "cell_in_Å²": 55.0, "surface_energy_in_J/m²": {"rev-vdW-DF2": 2.21, "r²SCAN+rVV10": 2.33, "optB88-vdW": 2.04, "RPBE": 1.83}, "work_function_in_eV": {"rev-vdW-DF2": 4.37, "r²SCAN+rVV10": 4.22, "optB88-vdW": 4.37, "RPBE": 4.03}, "largest_move_in_rev-vdW-DF2_in_Å": 0.15}, {"face": "(10-11), ending 5", "outer_planes_as_cut_with_their_depths_in_Å": "Si 0.0; Si 0.6; Si 0.7; Si 1.3", "cell_in_Å²": 37.6, "surface_energy_in_J/m²": {"rev-vdW-DF2": 2.23, "r²SCAN+rVV10": 2.43, "optB88-vdW": 2.08, "RPBE": 1.9}, "rev-vdW-DF2_at_the_Si-poor_and_rich_limits": [2.39, 2.08], "work_function_in_eV": {"rev-vdW-DF2": 5.12, "r²SCAN+rVV10": 5.1, "optB88-vdW": 5.15, "RPBE": 4.88}, "largest_move_in_rev-vdW-DF2_in_Å": 0.43}, {"face": "(10-11), ending 1", "outer_planes_as_cut_with_their_depths_in_Å": "Si 0.0; NbSi 0.5; Nb 1.1; NbSi 1.7", "cell_in_Å²": 37.6, "surface_energy_in_J/m²": {"rev-vdW-DF2": 2.31, "r²SCAN+rVV10": 2.41, "optB88-vdW": 2.1, "RPBE": 1.92}, "rev-vdW-DF2_at_the_Si-poor_and_rich_limits": [2.23, 2.39], "work_function_in_eV": {"rev-vdW-DF2": 4.66, "r²SCAN+rVV10": 4.57, "optB88-vdW": 4.67, "RPBE": 4.34}, "largest_move_in_rev-vdW-DF2_in_Å": 0.17}, {"face": "(11-20), ending 1", "outer_planes_as_cut_with_their_depths_in_Å": "NbSi2 0.0; Nb2Si2 1.2; Si2 1.3; NbSi2 2.4", "cell_in_Å²": 55.0, "surface_energy_in_J/m²": {"rev-vdW-DF2": 2.37, "r²SCAN+rVV10": 2.49, "optB88-vdW": 2.19, "RPBE": 1.98}, "work_function_in_eV": {"rev-vdW-DF2": 4.45, "r²SCAN+rVV10": 4.3, "optB88-vdW": 4.45, "RPBE": 4.1}, "largest_move_in_rev-vdW-DF2_in_Å": 0.33}, {"face": "(10-10), ending 3", "outer_planes_as_cut_with_their_depths_in_Å": "Si 0.0; Si2 0.7; Nb 1.3; Si2 2.0", "cell_in_Å²": 31.8, "surface_energy_in_J/m²": {"rev-vdW-DF2": 2.38, "r²SCAN+rVV10": 2.58, "optB88-vdW": 2.26, "RPBE": 2.04}, "rev-vdW-DF2_at_the_Si-poor_and_rich_limits": [2.56, 2.19], "work_function_in_eV": {"rev-vdW-DF2": 4.82, "r²SCAN+rVV10": 4.77, "optB88-vdW": 4.83, "RPBE": 4.57}, "largest_move_in_rev-vdW-DF2_in_Å": 0.2}, {"face": "(10-11), ending 4", "outer_planes_as_cut_with_their_depths_in_Å": "NbSi 0.0; Si 0.5; Si2 1.2; Si 1.8", "cell_in_Å²": 37.6, "surface_energy_in_J/m²": {"rev-vdW-DF2": 2.4, "r²SCAN+rVV10": 2.56, "optB88-vdW": 2.24, "RPBE": 2.03}, "rev-vdW-DF2_at_the_Si-poor_and_rich_limits": [2.48, 2.32], "work_function_in_eV": {"rev-vdW-DF2": 4.23, "r²SCAN+rVV10": 4.06, "optB88-vdW": 4.24, "RPBE": 3.87}, "largest_move_in_rev-vdW-DF2_in_Å": 0.45}, {"face": "(10-10), ending 4", "outer_planes_as_cut_with_their_depths_in_Å": "Si2 0.0; Nb 0.7; Si2 1.3; Si 2.0", "cell_in_Å²": 31.8, "surface_energy_in_J/m²": {"rev-vdW-DF2": 2.43, "r²SCAN+rVV10": 2.61, "optB88-vdW": 2.27, "RPBE": 2.08}, "rev-vdW-DF2_at_the_Si-poor_and_rich_limits": [2.52, 2.34], "work_function_in_eV": {"rev-vdW-DF2": 4.8, "r²SCAN+rVV10": 4.73, "optB88-vdW": 4.82, "RPBE": 4.52}, "largest_move_in_rev-vdW-DF2_in_Å": 0.26}, {"face": "(0001)", "outer_planes_as_cut_with_their_depths_in_Å": "NbSi2 0.0; NbSi2 2.2; NbSi2 4.4; NbSi2 6.6", "cell_in_Å²": 20.0, "surface_energy_in_J/m²": {"rev-vdW-DF2": 2.5, "r²SCAN+rVV10": 2.65, "optB88-vdW": 2.33, "RPBE": 2.09}, "work_function_in_eV": {"rev-vdW-DF2": 4.31, "r²SCAN+rVV10": 4.15, "optB88-vdW": 4.3, "RPBE": 3.95}, "largest_move_in_rev-vdW-DF2_in_Å": 0.11}, {"face": "(10-12), ending 3", "outer_planes_as_cut_with_their_depths_in_Å": "NbSi 0.0; Si 0.4; Si 0.8; Si 0.9", "cell_in_Å²": 51.1, "surface_energy_in_J/m²": {"rev-vdW-DF2": 2.5, "r²SCAN+rVV10": 2.58, "optB88-vdW": 2.31, "RPBE": 2.11}, "rev-vdW-DF2_at_the_Si-poor_and_rich_limits": [2.55, 2.44], "work_function_in_eV": {"rev-vdW-DF2": 4.19, "r²SCAN+rVV10": 4.05, "optB88-vdW": 4.21, "RPBE": 3.87}, "largest_move_in_rev-vdW-DF2_in_Å": 1.46, "doubt": "Its atoms moved far, so it's no longer the ending that was cut."}, {"face": "(10-10), ending 5", "outer_planes_as_cut_with_their_depths_in_Å": "Nb 0.0; Si2 0.7; Si 1.3; Nb2 2.1", "cell_in_Å²": 31.8, "surface_energy_in_J/m²": {"rev-vdW-DF2": 2.66, "r²SCAN+rVV10": 2.81, "optB88-vdW": 2.45, "RPBE": 2.28}, "rev-vdW-DF2_at_the_Si-poor_and_rich_limits": [2.57, 2.76], "work_function_in_eV": {"rev-vdW-DF2": 3.87, "r²SCAN+rVV10": 3.66, "optB88-vdW": 3.88, "RPBE": 3.48}, "largest_move_in_rev-vdW-DF2_in_Å": 0.26}, {"face": "(11-21), ending 2", "outer_planes_as_cut_with_their_depths_in_Å": "NbSi 0.0; Si 0.1; Si 1.5; NbSi 1.6", "cell_in_Å²": 58.6, "surface_energy_in_J/m²": {"rev-vdW-DF2": 2.66, "r²SCAN+rVV10": 2.81, "optB88-vdW": 2.47, "RPBE": 2.27}, "work_function_in_eV": {"rev-vdW-DF2": 4.44, "r²SCAN+rVV10": 4.3, "optB88-vdW": 4.45, "RPBE": 4.1}, "largest_move_in_rev-vdW-DF2_in_Å": 0.72}, {"face": "(11-21), ending 1", "outer_planes_as_cut_with_their_depths_in_Å": "NbSi2 0.0; Si 0.3; NbSi 0.4; Si 1.8", "cell_in_Å²": 58.6, "surface_energy_in_J/m²": {"rev-vdW-DF2": 2.69, "r²SCAN+rVV10": 2.85, "optB88-vdW": 2.5, "RPBE": 2.3}, "work_function_in_eV": {"rev-vdW-DF2": 4.48, "r²SCAN+rVV10": 4.36, "optB88-vdW": 4.49, "RPBE": 4.14}, "largest_move_in_rev-vdW-DF2_in_Å": 0.45}, {"face": "(10-12), ending 6", "outer_planes_as_cut_with_their_depths_in_Å": "Si 0.0; NbSi 0.4; Nb 0.8; NbSi 1.3", "cell_in_Å²": 51.1, "surface_energy_in_J/m²": {"rev-vdW-DF2": 2.71, "r²SCAN+rVV10": 2.88, "optB88-vdW": 2.5, "RPBE": 2.31}, "rev-vdW-DF2_at_the_Si-poor_and_rich_limits": [2.65, 2.77], "work_function_in_eV": {"rev-vdW-DF2": 4.4, "r²SCAN+rVV10": 4.27, "optB88-vdW": 4.41, "RPBE": 4.04}, "largest_move_in_rev-vdW-DF2_in_Å": 0.35, "magnetic_in": ["r²SCAN+rVV10"]}, {"face": "(10-10), ending 1", "outer_planes_as_cut_with_their_depths_in_Å": "Si 0.0; Nb2 0.8; Si 1.5; Si2 2.2", "cell_in_Å²": 31.8, "surface_energy_in_J/m²": {"rev-vdW-DF2": 2.73, "r²SCAN+rVV10": 2.88, "optB88-vdW": 2.51, "RPBE": 2.32}, "rev-vdW-DF2_at_the_Si-poor_and_rich_limits": [2.64, 2.82], "work_function_in_eV": {"rev-vdW-DF2": 4.46, "r²SCAN+rVV10": 4.32, "optB88-vdW": 4.47, "RPBE": 4.08}, "largest_move_in_rev-vdW-DF2_in_Å": 0.12, "magnetic_in": ["r²SCAN+rVV10"]}, {"face": "(10-11), ending 2", "outer_planes_as_cut_with_their_depths_in_Å": "NbSi 0.0; Nb 0.6; NbSi 1.2; Si 1.7", "cell_in_Å²": 37.6, "surface_energy_in_J/m²": {"rev-vdW-DF2": 2.79, "r²SCAN+rVV10": 2.9, "optB88-vdW": 2.55, "RPBE": 2.38}, "rev-vdW-DF2_at_the_Si-poor_and_rich_limits": [2.64, 2.95], "work_function_in_eV": {"rev-vdW-DF2": 4.14, "r²SCAN+rVV10": 4.05, "optB88-vdW": 4.15, "RPBE": 3.72}, "largest_move_in_rev-vdW-DF2_in_Å": 0.22, "magnetic_in": ["r²SCAN+rVV10"]}, {"face": "(10-12), ending 2", "outer_planes_as_cut_with_their_depths_in_Å": "Nb 0.0; Nb 0.4; Si 0.5; Si 0.8", "cell_in_Å²": 51.1, "surface_energy_in_J/m²": {"rev-vdW-DF2": 2.89, "r²SCAN+rVV10": 3.06, "optB88-vdW": 2.68, "RPBE": 2.5}, "rev-vdW-DF2_at_the_Si-poor_and_rich_limits": [2.83, 2.95], "work_function_in_eV": {"rev-vdW-DF2": 3.99, "r²SCAN+rVV10": 3.84, "optB88-vdW": 4.0, "RPBE": 3.58}, "largest_move_in_rev-vdW-DF2_in_Å": 0.27, "magnetic_in": ["r²SCAN+rVV10"]}, {"face": "(10-12), ending 1", "outer_planes_as_cut_with_their_depths_in_Å": "NbSi 0.0; Nb 0.5; NbSi 0.9; Si 1.3", "cell_in_Å²": 51.1, "surface_energy_in_J/m²": {"rev-vdW-DF2": 2.96, "r²SCAN+rVV10": 3.12, "optB88-vdW": 2.72, "RPBE": 2.55}, "rev-vdW-DF2_at_the_Si-poor_and_rich_limits": [2.85, 3.08], "work_function_in_eV": {"rev-vdW-DF2": 4.01, "r²SCAN+rVV10": 3.86, "optB88-vdW": 4.03, "RPBE": 3.62}, "largest_move_in_rev-vdW-DF2_in_Å": 1.06, "magnetic_in": ["r²SCAN+rVV10"]}, {"face": "(10-11), ending 3", "outer_planes_as_cut_with_their_depths_in_Å": "Nb 0.0; NbSi 0.6; Si 1.1; Si 1.7", "cell_in_Å²": 37.6, "surface_energy_in_J/m²": {"rev-vdW-DF2": 2.97, "r²SCAN+rVV10": 3.13, "optB88-vdW": 2.76, "RPBE": 2.56}, "rev-vdW-DF2_at_the_Si-poor_and_rich_limits": [2.89, 3.04], "work_function_in_eV": {"rev-vdW-DF2": 3.73, "r²SCAN+rVV10": 3.6, "optB88-vdW": 3.73, "RPBE": 3.26}, "largest_move_in_rev-vdW-DF2_in_Å": 0.3, "magnetic_in": ["r²SCAN+rVV10"]}, {"face": "(10-10), ending 2", "outer_planes_as_cut_with_their_depths_in_Å": "Nb2 0.0; Si 0.8; Si2 1.4; Nb 2.1", "cell_in_Å²": 31.8, "surface_energy_in_J/m²": {"rev-vdW-DF2": 3.25, "r²SCAN+rVV10": 3.37, "optB88-vdW": 3.0, "RPBE": 2.81}, "rev-vdW-DF2_at_the_Si-poor_and_rich_limits": [3.07, 3.43], "work_function_in_eV": {"rev-vdW-DF2": 3.9, "r²SCAN+rVV10": 3.85, "optB88-vdW": 3.91, "RPBE": 3.43}, "largest_move_in_rev-vdW-DF2_in_Å": 0.14, "magnetic_in": ["r²SCAN+rVV10"]}], "lowest": {"rev-vdW-DF2": "(10-12), ending 5", "r²SCAN+rVV10": "(10-12), ending 5", "optB88-vdW": "(10-12), ending 5", "RPBE": "(10-12), ending 5"}, "lowest_slab_in_rev-vdW-DF2": {"cell": {"a_Å": 4.81, "b_Å": 10.633, "c_Å": 26.0, "alpha": 90.0, "beta": 90.0, "gamma": 90.0}, "fractional_positions": "Si 0.2472 0.2491 0.2384; Si 0.8151 0.9346 0.2390; Si 0.0105 0.5379 0.2535; Si 0.2520 0.8203 0.2638; Nb 0.7514 0.1634 0.2672; Nb 0.5001 0.4419 0.2841; Nb 0.7452 0.7289 0.2984; Si 0.2470 0.0537 0.2920; Si 0.0002 0.3489 0.3111; Si 0.7344 0.9612 0.3310; Si 0.2468 0.6258 0.3289; Si 0.4983 0.2343 0.3496; Si 0.7646 0.5236 0.3637; Nb 0.2464 0.8563 0.3649; Nb 0.0005 0.1357 0.3812; Nb 0.2535 0.4200 0.3973; Si 0.7610 0.7509 0.3975; Si 0.4993 0.0404 0.4128; Si 0.2392 0.6537 0.4299; Si 0.7392 0.3160 0.4313; Si 0.0000 0.9293 0.4486; Si 0.2608 0.2181 0.4631; Nb 0.7500 0.5492 0.4638; Nb 0.5000 0.8314 0.4804; Nb 0.7500 0.1136 0.4970; Si 0.2608 0.4447 0.4977; Si 0.0000 0.7335 0.5121; Si 0.7392 0.3468 0.5294; Si 0.2392 0.0090 0.5309; Si 0.4993 0.6224 0.5479; Si 0.7610 0.9119 0.5632; Nb 0.2535 0.2428 0.5635; Nb 0.0005 0.5270 0.5796; Nb 0.2464 0.8065 0.5958; Si 0.7646 0.1392 0.5971; Si 0.4982 0.4284 0.6111; Si 0.2469 0.0370 0.6319; Si 0.7345 0.7016 0.6297; Si 0.0002 0.3139 0.6496; Si 0.2469 0.6091 0.6687; Nb 0.7454 0.9339 0.6623; Nb 0.5001 0.2208 0.6766; Nb 0.7513 0.4993 0.6936; Si 0.2521 0.8423 0.6970; Si 0.0106 0.1250 0.7073; Si 0.8147 0.7282 0.7218; Si 0.2471 0.4137 0.7224"}, "run_times": ["rev-vdW-DF2 relaxation of a slab, 24 runs (21 to 57 atoms): 30 to 128 s each on 16 vCPUs (AMD EPYC).", "rev-vdW-DF2 single point, with a search for lower electronic states, 24 runs (21 to 57 atoms): 52 to 213 s each on 16 vCPUs (AMD EPYC).", "r²SCAN+rVV10 single point, with a search for lower electronic states, 24 runs (21 to 57 atoms): 119 to 595 s each on 16 vCPUs (AMD EPYC).", "optB88-vdW single point, with a search for lower electronic states, 24 runs (21 to 57 atoms): 13 to 34 s each on 16 vCPUs (AMD EPYC).", "RPBE single point, with a search for lower electronic states, 24 runs (21 to 57 atoms): 13 to 27 s each on 16 vCPUs (AMD EPYC)."]}